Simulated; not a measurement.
{"formula": "LiCe(CN2)2", "space_group": "P2_1/m", "property": "orbital make-up of the electronic states", "method": {"name": "r²SCAN, with Löwdin's projections of the states", "program": "our DFT code", "known_error": "In our tests on 61 crystals, our DFT code and VASP agreed within 0.05 eV on a centre and 1 point on a share nine times in ten, but another choice of orbitals often changes a share by 10 to 60% of itself, and typically moves a centre by 0.1 eV, or by 0.3 for an early metal's d and 0.7 for a metal's p."}, "notes": ["Our DFT code projects the states on free atoms' orbitals, made orthogonal by Löwdin's method, and our own script averages over energy, so counts and shares are approximate.", "A shell's centre is the mean energy of the middle 80% of its filled states, over all its element's atoms, and its marks are the means around their 10% and 90% points. Its count includes its share of the bonds, so a formally empty shell has one too.", "What a shell has below the lowest energy that is counted, as in the 2s bands of N, O and F, is left out, so its count can be short.", "Energies are from the valence-band top, and states are counted down to −12 eV. A shell may have gaps between its marks, so its centre is a mean and needn't be a level. Weight in a distant band can pull a mark far out, and the centre too.", "The shares of the highest filled and the lowest empty state are means over any states that are degenerate with them. Those within 0.3 eV can differ, since a flatter band nearby can outweigh that state.", "Most metals' empty p shells aren't projected on, so their neighbours' counts and shares take in part of that weight.", "The d shell of Ce is wide enough to take in part of the neighbours' states, so its weight in the filled states can be too high.", "These states are calculated without spin–orbit coupling, which would split Ce 4f.", "The remaining notes are on the crystal's structure and ground state.", "r²SCAN leaves the 4f electron of trivalent Ce at the Fermi level, which can make an insulator a metal. A partly filled 4f shell has several states in r²SCAN, and a calculation can end in one that is up to 0.1 eV per atom above the lowest.", "r²SCAN can choose the wrong magnetic order, or give one to a crystal that really has none."], "caution": "The crystal's structure or ground state is in some doubt; see the notes after the results.", "values": {"filled_shells": {"Ce 5d": {"electrons_per_atom": 1.3, "centre_eV": -5.63, "lower_mark_eV": -8.1, "upper_mark_eV": -2.7}, "Ce 4f": {"electrons_per_atom": 1.2, "centre_eV": -0.29, "lower_mark_eV": -3.6, "upper_mark_eV": 0.0}, "C 2p": {"electrons_per_atom": 1.9, "centre_eV": -6.59, "lower_mark_eV": -7.6, "upper_mark_eV": -5.7}, "N 2p": {"electrons_per_atom": 3.9, "centre_eV": -4.95, "lower_mark_eV": -7.7, "upper_mark_eV": -2.3}}, "shares_within_0.3_eV_of_the_valence_band_top_percent": {"Ce 4f": 98, "N 2p": 1, "Ce 5d": 1}, "shares_within_0.3_eV_of_the_conduction_band_bottom_percent": {"Ce 4f": 96, "N 2p": 1, "Ce 5d": 1, "C 2p": 1}, "shares_of_the_highest_filled_state_percent": {"Ce 4f": 97, "N 2p": 2}, "shares_of_the_lowest_empty_state_percent": {"Ce 4f": 95, "Ce 5d": 2, "C 2p": 1, "N 2p": 1}}, "structure": {"cell": {"a": 5.421, "b": 3.719, "c": 10.104, "beta": 100.9}, "sites": [["Li", "2e", 0.0908, 0.25, 0.3541], ["Ce", "2e", 0.5234, 0.25, 0.8071], ["C", "2e", 0.7175, 0.25, 0.4715], ["C", "2e", 0.9233, 0.25, 0.1096], ["N", "2e", 0.1478, 0.25, 0.1585], ["N", "2e", 0.6962, 0.25, 0.0661], ["N", "2e", 0.7012, 0.25, 0.3474], ["N", "2e", 0.7465, 0.25, 0.5939]], "relaxed_in": "r²SCAN", "starting_structure": "a guess, made by putting other elements into another crystal's structure, and relaxing or resizing it with learned potentials"}, "ground_state": {"method": "r²SCAN", "program": "our DFT code", "energy_above_hull_meV_per_atom": 0, "magnetic_order": "antiferromagnetic", "kind_of_order_is_decided_in_this_method": false}, "notes_on_the_results": {"notes": ["The remaining notes are on the crystal's structure and ground state.", "The magnetic order is undecided, since the states that were compared may fill their orbitals differently.", "In its magnetic order, a distortion strains the crystal by up to 0.4% and shifts atoms by up to 0.02 Å, which is averaged out in the structure that is given.", "Beside the open 4f shell of trivalent Ce, the gap in r²SCAN usually opens at the 4f levels, and one of this size was typically a third of HSE06's in our tests."]}, "run_times": {"this_property": ["Our DFT code, r²SCAN single point with density of states (32 atoms, 72 k-points, 528-point k-mesh for the density of states, spin-polarised): 6.6 min on 16 vCPUs (Intel Xeon)."]}}